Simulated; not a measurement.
{"reaction": "Ta((CH3)3CN)(N(CH3)2)3 + CH3OH → Ta((CH3)3CNH)(N(CH3)2)3(CH3O)", "what": "Addition in the gas: the H–CH3O bond of CH3OH adds across Ta=(CH3)3CN, with CH3O going to Ta.", "abbreviations": {"(CH3)3CN": "tert-butylimido, bound by N"}, "about": "One reaction of two uncharged molecules in the gas. The first is a precursor for atomic layer or chemical vapour deposition, a fragment of one or the product of its earlier exchanges, and the other a co-reactant, etchant, by-product or radical that it may meet. Such reactions run where doses overlap, and are only analogues of those on a surface. The reaction was listed by rule, so the same pair may react faster in another way, and its molecules may never have been made. Each is taken as a monomer, though some, such as BH3 and many of Al's, dimerise. Formulas show which atoms are joined, and no multiple bonds.", "method": {"program": "PySCF 2.15.1, in Gaussian basis sets with density fitting. Elements beyond Kr have scalar-relativistic core potentials, and lighter ones no relativity.", "search": "The learned potential OrbMol-v2 searched each molecule's shapes, conformers and spins. It sought the path from random guesses with the bonds half made, and by drawing the free molecules together, and followed each saddle down on both sides. Isomers of one complex are taken to interconvert freely.", "structures": "The lowest few forms of each molecule and the lowest path's saddles were relaxed in ωB97X-D3(BJ), in def2-TZVP with def2-SVP on C and H. So were that path's intermediates, and the reactants' complex and the deepest one where the potential binds them by over 34 kJ/mol, in one whole spin. That functional also gave the harmonic vibrations (by finite differences), the dipoles, the Mayer bond orders and the Hirshfeld charges, whose free atoms are spherical, spin-restricted Hartree–Fock ones.", "energies": "Single points on those structures in def2-TZVPD, with no counterpoise correction. ωB97M-V is the main method, and each molecule has the spin that is lowest in it. Open shells are unrestricted, and so is a singlet saddle, pair's complex or molecule with a partly filled d shell, where ωB97X-D3(BJ) finds that lower. Those states were tested for stability only in that functional, from which the others start. The d⁰ molecules of Cr, Ru and Os were tested too, unless a doubt says otherwise, but are taken as open shells only where all four functionals prefer that by 8 kJ/mol or more, since exact exchange favours it. Other singlet molecules are restricted and untested. r²SCAN has no exact exchange, and usually puts barriers too low. Spin–orbit coupling is left out, but for the levels of free O, OH and halogen atoms, which are from separate first-order PBE0 runs in our DFT code.", "thermal_terms": "Ideal gases at 1 bar, of rigid rotors with unscaled harmonic vibrations, each in one conformer. The entropy of modes under about 100 cm⁻¹ is damped by Grimme's formula. All the methods share these terms.", "rates": "Transition-state theory from the free reactants over each saddle, with Eckart's tunnelling. That is in series with their meeting, as hard spheres 5 Å across, and with the products' parting, by detailed balance with such a meeting (or for a single product, with its falling apart at kT/h). They're forward rates, in the limit of high pressure, with any complex in a steady state. An error of 10 kJ/mol changes one eightfold at 300 °C. The shared entropies' error can be tenfold too, and isn't in the spread."}, "known_errors": ["Against measurements on small molecules, ωB97M-V missed three of our five marks. Its reaction enthalpies are off by 7 kJ/mol on average (8%) in 27 cases with no transition metal, which passed, and by 20 (24%) in 14 with one, which missed. Its 16 rates of abstraction are off threefold on average, which passed. Its 12 other rates are off twentyfold, and their changes between like cases by 106%, which missed. The worst are its only two of transition metals: Ti(NMe2)4 with NH3 is ten million times too slow, for no known reason, and Fe(CO)4 with H2, which changes spin, 20,000 times too fast. Its 20 activation energies are off by 7 kJ/mol (42%), which missed. In that order CCSD(T), which lacks that Ti case, is off by 6%, 16%, elevenfold, eightfold and 21%. Four more cases have no calculated rate. Nearly all the rates are of silanes and germanes, and none is of Mo, W, Ru, Rh or Ir, nor of an exchange between centres, a silylation, an addition to an oxo or a transfer of O.", "In 47 random cases with a rate, most of them small, a separate search from other random starts gave one over ten times higher in 1 (2%), by 300,000 times, and over ten times lower in 2.", "DFT refines only the potential's lowest saddle for a stage, unless that fails. "], "molecules": {"Ta((CH3)3CN)(N(CH3)2)3": {"spin": "singlet", "charges_e": ["Ta +0.67"], "dipole_D": 1.52, "symmetry_number": 3}, "CH3OH": {"spin": "singlet", "reacting_bonds": ["H–O 0.96 Å, order 0.98"], "dipole_D": 1.78, "symmetry_number": 1}, "Ta((CH3)3CNH)(N(CH3)2)3(CH3O)": {"spin": "singlet", "reacting_bonds": ["Ta–O 1.96 Å, order 0.96", "H–N 1.01 Å, order 0.91"], "charges_e": ["Ta +0.75"], "dipole_D": 1.29, "symmetry_number": 1}}, "the_parted_bond_in_the_product": "H–O 3.69 Å, order 0.00", "reaction_enthalpy_at_298_K_kJ_mol": {"ωB97M-V": -112.4, "PW6B95-D3(BJ)": -102.3, "PBE0-D3(BJ)": -101.3, "r²SCAN-D4": -113.6, "range": "12.3 kJ/mol, 11% of their mean size", "signs": "agree"}, "of_which_zero_point_kJ_mol": 7.0, "reaction_entropy_at_298_K_J_mol_K": -168.2, "ωB97M-V_reaction_free_energy_at_1_bar_kJ_mol": {"100 °C": -49.4, "200 °C": -32.2, "300 °C": -15.3, "400 °C": 1.5}, "paths": [{"whole_spin": "singlet", "tries": 224, "path": "The lowest found. A lower one may exist.", "stages": [{"saddle_between": "the reactants' complex and the product, by descents on the potential, whose saddle is like this one", "imaginary_mode_cm-1": "1416i", "enthalpy_over_the_free_reactants_at_298_K_kJ_mol": {"ωB97M-V": 0.4, "PW6B95-D3(BJ)": 8.3, "PBE0-D3(BJ)": -0.6, "r²SCAN-D4": -11.8, "range": "20.1 kJ/mol, of values near zero", "signs": "differ"}, "of_which_zero_point_kJ_mol": -6.0, "entropy_at_298_K_J_mol_K": -170.0, "parting": ["H–O 1.20 Å, order 0.49"], "forming": ["Ta–O 2.33 Å, order 0.44", "H–N 1.32 Å, order 0.36"], "charge_on_the_first_reactants_atoms_e": 0.09, "structure_Å": "Ta 0.00 0.00 0.00; C 3.42 -0.70 1.11; H 4.35 -0.99 1.63; H 3.06 0.24 1.56; H 3.66 -0.50 0.05; C 2.35 -1.79 1.22; C 2.00 -2.03 2.70; H 2.88 -2.37 3.27; H 1.21 -2.79 2.79; H 1.63 -1.09 3.16; C 2.88 -3.10 0.60; H 2.11 -3.89 0.67; H 3.79 -3.44 1.11; H 3.11 -2.94 -0.47; N 1.16 -1.38 0.51; C -0.75 1.49 -2.44; H -1.30 1.07 -3.30; H -0.25 2.42 -2.78; H -1.50 1.78 -1.68; N 0.20 0.54 -1.89; C 1.20 0.13 -2.86; H 0.74 -0.35 -3.74; H 1.89 -0.60 -2.40; H 1.80 0.99 -3.21; C -2.45 -0.96 1.63; H -1.90 -1.91 1.50; H -3.46 -1.10 1.21; H -2.55 -0.76 2.71; N -1.75 0.12 0.96; C -2.46 1.38 1.08; H -3.45 1.34 0.60; H -2.62 1.65 2.14; H -1.89 2.20 0.62; C 1.66 2.62 0.13; H 1.69 2.44 -0.95; H 2.70 2.57 0.52; H 1.30 3.65 0.31; N 0.81 1.65 0.79; C 0.72 1.89 2.22; H 0.30 2.89 2.43; H 1.71 1.83 2.70; H 0.07 1.14 2.70; C -0.78 -2.54 -1.99; H -1.36 -1.86 -2.65; H 0.24 -2.60 -2.40; H -1.24 -3.54 -2.07; O -0.80 -2.09 -0.66; H 0.25 -2.15 -0.09"}], "lowest_complexes_found": [{"what": "the reactants' complex", "enthalpy_over_the_free_reactants_at_298_K_kJ_mol": {"ωB97M-V": -28.6, "PW6B95-D3(BJ)": -26.7, "PBE0-D3(BJ)": -29.2, "r²SCAN-D4": -30.7, "range": "4.0 kJ/mol, 14% of their mean size", "signs": "agree"}, "entropy_at_298_K_J_mol_K": -144.2, "parting": ["H–O 0.98 Å, order 0.92"], "forming": ["Ta–O 3.74 Å, order 0.04", "H–N 2.02 Å, order 0.06"], "charge_on_the_first_reactants_atoms_e": 0.06}]}], "rates": {"°C": [100, 200, 300, 400], "log10_rate_constant_cm3_per_molecule_and_s": {"ωB97M-V": [-15.3, -15.1, -15.0, -14.9], "PW6B95-D3(BJ)": [-16.1, -15.8, -15.6, -15.4], "PBE0-D3(BJ)": [-15.2, -15.1, -14.9, -14.8], "r²SCAN-D4": [-13.7, -13.8, -13.9, -13.9], "range": [2.4, 2.0, 1.7, 1.5]}, "ωB97M-V_log10_chance_per_collision": [-5.9, -5.8, -5.7, -5.6], "ωB97M-V_limited_at_300_°C_by": "a saddle", "ωB97M-V_tunnelling_factor_at_the_highest_saddle": [1.3, 1.2, 1.1, 1.1]}, "doubts": ["A single product has to lose its energy in collisions, so at a reactor's low pressure the rate can be far lower, or the product may fall apart in another way."], "run_times": ["search over shapes, conformers and spins, with the learned potential OrbMol-v2, 2 runs (42 to 48 atoms): 234 to 534 s each on 16 vCPUs (AMD EPYC).", "ωB97X-D3(BJ) relaxations and vibrations, and single points in four functionals, in PySCF, 2 runs (42 to 48 atoms): 6,239 to 12,818 s each on 32 vCPUs (AMD EPYC).", "search over shapes, conformers and spins, with the learned potential OrbMol-v2 (6 atoms): 12 s on 4 vCPUs (AMD EPYC).", "ωB97X-D3(BJ) relaxations and vibrations, and single points in four functionals, in PySCF (6 atoms): 31 s on 4 vCPUs (AMD EPYC).", "search for a reaction's path, with the learned potential OrbMol-v2 (48 atoms): 2,524 s on 16 vCPUs (AMD EPYC).", "ωB97X-D3(BJ) saddle search and vibrations, and single points in four functionals, in PySCF (48 atoms): 10,373 s on 32 vCPUs (AMD EPYC).", "ωB97X-D3(BJ) relaxation of a complex, its vibrations, and single points in four functionals, in PySCF (48 atoms): 13,179 s on 32 vCPUs (AMD EPYC).", "search for a reaction's path, with the learned potential OrbMol-v2 (48 atoms): 3,074 s on 32 vCPUs (AMD EPYC)."]}